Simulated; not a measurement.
{"series": "Selective deposition: TiBr₄ [titanium tetrabromide] on a layer of each inhibitor on bare Cu(111)", "what_changes": "the inhibitor", "about": "These values are gathered from the members' own records, and the series may have further members that aren't given here. A pair of members is compared in the methods that have both. The methods disagree on it if two put it in opposite orders, each by more than any stated margin, and it's otherwise too close to tell if one is within that margin. Signs are counted likewise. A percentage is null where the mean size is within the margin. Agreement between methods doesn't show that they're right.", "quantities": [{"quantity": "the whole precursor's adsorption energy on the full layer, in eV", "methods_and_checks": ["Plane-wave PAW DFT on slabs in the DFT code. Learned potentials proposed the structures, r²SCAN+rVV10 converged them, and any other method is a single point on those. Energies have no zero-point terms. Each member has the fastest of its searched reactions, by transition-state theory at 250 °C and 10 Pa, so the sort can change along the series. A product can fall back until its by-product leaves, or until a further step uses it up, which is assumed to take a second. An H atom that splits off an arriving molecule on a metal is assumed not to return. The layer is one packing in a small periodic cell, on an ideal slab, and a missing molecule repeats in every cell. A real layer has a range of gaps, and boundaries and dirt, and can spread aside to make room. A co-reactant can also change it, as by hydrolysing a silane's remaining ligands. So these numbers don't say whether a real film grows. No barrier in a layer has been checked against a measurement. Forty cases on layers were searched again, from another seed and with twice the effort. In r²SCAN+rVV10, 76 bound states moved by 0.06 eV on average (5% of the binding), and three were lower by 0.2 to 0.9 eV. 126 reactions' tops moved by 0.15 eV (13% of their mean distance from the gas's level): 12 were lower by 0.2 to 1.3 eV, and 14 higher by 0.2 to 1.0. So the fastest rate at 250 °C moved over a hundredfold on 17 of 75 faces. Both searches share their potentials and their rules for sites, and can miss the same path. These are calculated steps on ideal slabs, and no forecast of whether or where a film grows, even where the methods agree. A rule that we built on such steps called 22 of 50 published cases of selective deposition rightly (44%), where always saying “no selectivity” gets 25."], "members": [{"member": "BuSH [butanethiol]", "r²SCAN+rVV10": -0.57, "rev-vdW-DF2": -0.51, "optB88-vdW": -0.67}]}, {"quantity": "the energy of the fastest reaction's top on the full layer, from the reactants, in eV"}, {"quantity": "the whole precursor's adsorption energy on the layer with one molecule missing, in eV", "methods_and_checks": ["Plane-wave PAW DFT on slabs in the DFT code. Learned potentials proposed the structures, r²SCAN+rVV10 converged them, and any other method is a single point on those. Energies have no zero-point terms. Each member has the fastest of its searched reactions, by transition-state theory at 250 °C and 10 Pa, so the sort can change along the series. A product can fall back until its by-product leaves, or until a further step uses it up, which is assumed to take a second. An H atom that splits off an arriving molecule on a metal is assumed not to return. The layer is one packing in a small periodic cell, on an ideal slab, and a missing molecule repeats in every cell. A real layer has a range of gaps, and boundaries and dirt, and can spread aside to make room. A co-reactant can also change it, as by hydrolysing a silane's remaining ligands. So these numbers don't say whether a real film grows. No barrier in a layer has been checked against a measurement. Forty cases on layers were searched again, from another seed and with twice the effort. In r²SCAN+rVV10, 76 bound states moved by 0.06 eV on average (5% of the binding), and three were lower by 0.2 to 0.9 eV. 126 reactions' tops moved by 0.15 eV (13% of their mean distance from the gas's level): 12 were lower by 0.2 to 1.3 eV, and 14 higher by 0.2 to 1.0. So the fastest rate at 250 °C moved over a hundredfold on 17 of 75 faces. Both searches share their potentials and their rules for sites, and can miss the same path. These are calculated steps on ideal slabs, and no forecast of whether or where a film grows, even where the methods agree. A rule that we built on such steps called 22 of 50 published cases of selective deposition rightly (44%), where always saying “no selectivity” gets 25."], "members": [{"member": "BuSH [butanethiol]", "r²SCAN+rVV10": -0.86, "rev-vdW-DF2": -0.71, "optB88-vdW": -0.97}]}, {"quantity": "the energy of the fastest reaction's top on the layer with one molecule missing, from the reactants, in eV"}]}